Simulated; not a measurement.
{"formula": "SrLaPt2", "space_group": "P4/mmm", "property": "plasma frequency and Fermi velocity", "method": {"name": "r²SCAN", "program": "The DFT code and BoltzTraP2 26.3.1", "known_error": "In our tests on 28 metals, its plasma frequencies missed the measured ones by 13% in the median and were mostly too high, most of all in the magnets Fe and FeSn, at 1.7 and 2.6 times the measured."}, "notes": ["BoltzTraP2 interpolated the bands from 195 irreducible k-points. The sums over the Fermi surface are at 300 K, without spin–orbit coupling. The plasma frequency is Drude's, unscreened. All electrons are taken to have one mean free path λ, which isn't calculated. Correlations that make electrons heavier are left out."], "values": {"plasma_frequency_eV": 4.79, "rms_fermi_velocity_1e5_m_per_s": 7.4, "resistivity_times_mean_free_path_1e-16_ohm_m2": 16.8, "lowest_plasma_frequency_eV": 4.71, "highest_plasma_frequency_eV": 4.83, "resistivity_times_mean_free_path_along_best_axis_1e-16_ohm_m2": 16.6, "resistivity_times_mean_free_path_along_worst_axis_1e-16_ohm_m2": 16.9}, "structure": {"cell": {"a": 3.67, "c": 7.334}, "sites": [["Sr", "1a", 0, 0, 0], ["La", "1b", 0, 0, 0.5], ["Pt", "2h", 0.5, 0.5, 0.2776]], "relaxed_in": "r²SCAN", "starting_structure": "a guess, made by putting other elements into a known structure and scaling its cell"}, "ground_state": {"method": "r²SCAN", "program": "dft", "energy_above_hull_meV_per_atom": 62, "magnetic_order": "none"}, "notes_on_the_results": {"notes": ["The plasma frequency is 4.83 eV in the ab plane and 4.71 along c, with a root mean square of 4.79. On their own k-mesh, these sums have 0.40 states per eV and atom at the Fermi level.", "The resistivity times λ is 16.9 × 10⁻¹⁶ Ω m² in the ab plane and 16.6 along c, with a harmonic mean of 16.8.", "The remaining notes are on the crystal's structure and ground state.", "The crystal lies 62 meV per atom above another structure of this formula, one built by analogy with a form of SrLaGa₂, in space group P2_1/m."]}, "run_times": {"this_property": ["r²SCAN single point with band energies, 3 runs (4 atoms, 432 k-points): from 9 s (bands at 90 k-points) to 16 s (bands at 320 k-points) on 4 vCPUs (Intel Xeon), summing to 41 s.", "BoltzTraP2, band interpolation and Boltzmann transport, 2 runs (4 atoms, 3 bands): 7 s (90 irreducible k-points) and 7 s (195 irreducible k-points) on 4 vCPUs (AMD EPYC).", "Together these used 3.7 vCPU-minutes."]}}